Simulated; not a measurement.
{"film": "amorphous In–Ga–Zn oxide (In:Ga:Zn = 4:1:1)", "defect": "one F in place of an O", "series": "F atoms in place of O in amorphous In–Ga–Zn oxide (In:Ga:Zn = 4:1:1), from site to site", "method": "Plane-wave PAW DFT in our DFT code, at the one k-point (¼, ¼, ¼) and at the film's own fixed lattice. r²SCAN found the structures, with the middle of a smooth cutoff at 330 eV in the searches and then at 540 eV. HSE06, DD-PBE0 and HISS are single points at those structures, at 510 eV. DD-PBE0 has 1/ε∞ = 0.257 of exact exchange, by the film's calculated ε∞, and HISS is a double range-separated hybrid. An even number of electrons was relaxed without spin, and then tested for a lower magnetic state in r²SCAN, but not in the hybrids. \"HSE06, relaxed\" is no single point, but has each structure converged again in HSE06. At each charge DFT relaxed starting structures about the site. Where a first round of those gave a form of the wanted sort, with an even number of electrons, a learned potential proposed more. The lowest form of that sort was taken, which needn't be the lowest in the cell. Where hops were searched, it then settled, step by step, into any lower minimum that it reaches with its charge kept, either over less than 0.2 eV or, if that minimum is no hop away, by a way no higher than its lowest hop. The film wasn't annealed about it. At +1 it's the ion F⁻ at the chosen O's site, or within 2.5 Å of it. At −1, r²SCAN searched for a form that traps two further electrons on metals, of which one lies within 4.2 Å of that site or of the ion. Where there is none, or the level (+1/−1) lies over the conduction edge, it's a shallow donor as far as this search shows, and any such trap is at most metastable. Its starts had the ion at or beside its site, so that form and level are for an ion that has had no time to diffuse away. Parting into a neutral vacancy and a distant ion is often lower, and is estimated apart, where both were calculated. That adds the vacancy's formation energy to that of the added ion that is its cell's lowest in r²SCAN, with no interaction or barrier. Charge 0 wasn't searched, since all three traps of one electron that we tested gave it to the band in a larger cell. A hop moves the defect by over 1.5 Å, or changes which anions are bonded to each other. It keeps its charge all the way, and in r²SCAN has a barrier back of at least 0.15 eV. Ways on which the charge leaves for a band weren't aimed at, and don't count. A move of under 2.5 Å counts only if the ion both loses a metal and gains one. Changing places with an O was hardly searched. A hop may only cross the void that it's in, and leaving that can take several times as much, so the lowest doesn't show how mobile it is. Its hops were aimed at places between the film's atoms. Most leave its own site vacant, though an O may move in. Those by way of a second vacancy, which may be far lower, weren't searched. A hop's barrier is r²SCAN's highest saddle over the start, with no zero-point energy or correction for images. Where it has several, those within 0.1 eV of that one were tested too, and some lower ones, as where its prefactor is large. Its rate adds the waiting time over any of them that lengthens the wait by a quarter or more in some method. An untested one may still be the slowest. A rate is along that one way, and counts no time in any minimum but the start. A hop's end may fall further. A single hop may be undone, so these aren't the activation energies of diffusion. Climbing-image nudged elastic bands (NEBs) ran towards the likeliest neighbouring minima. A saddle was sought at each hump, and any that converged was relaxed down both sides, until saddles, or NEBs with no hump, joined the two ends, or a few rounds had run. The lowest hops found are given, with each sort of end in turn. Rates are from harmonic transition-state theory with quantum modes and no thermal expansion, times Skodje and Truhlar's tunnelling factor for a parabolic barrier. A prefactor is one saddle's rate divided by exp(−barrier/kT), so it includes the zero-point energy, which the barrier leaves out. Every method's rate has r²SCAN's prefactor, in which any other mode within 15 cm⁻¹ of zero counts as 15. The modes are the whole cell's, at the lower cutoff. Structures and charges are r²SCAN's. A way that was still unjoined after a few rounds of NEBs was dropped, unless those put it under every joined hop, in which case more were run. In, Ga and Zn count as bonded to O, F or N within 2.65, 2.35 and 2.5 Å, and to Cl within 0.35 more. Two anions are bonded within 2.1 Å, or 2.3 with Cl. A metal's count of O leaves out an added O₂. Its bond to O is broken or made if it passes that length by 0.15 Å on both sides.", "film's_making": "The film is modelled by 7 cubic, periodic and stoichiometric cells of 174 atoms, with no surface and no hydrogen of their own. A learned potential cooled each from a melt, at 10 K/ps from 1,900 to 700 K, at no pressure. 1 more of this film's cells was dropped for beginning to crystallise. r²SCAN relaxed the cells to zero pressure, though a cube keeps a shear stress of about 1 GPa, and aged them: it put a vacancy (neutral, and +2) or a proton at each O, or a hydride beside each metal atom, relaxed, undid that and relaxed again, and kept any form that was over 0.04 eV lower with no O–O or metal–metal bond. A wider search can still find lower ones. A sputtered or ALD film isn't made so, and its structure may differ.", "known_errors": "At 14 sites of seven such defects in two compositions, r²SCAN's search was repeated with about twice the starts and paths. Two, of F and Cl in an O's place, found lower starts and hadn't ended. Of the others' 14 lowest barriers, eight stayed within 0.05 eV, and six fell, by 3 to 23%, so a lower hop is often missed. Converged again in cells four times as large, in r²SCAN at the lower cutoff, 13 barriers moved by 0.06 eV (root mean square; 4% of their mean), and one of them by about 20%. Another, which moves 26 atoms, didn't converge there. At the same structures, 94 r²SCAN barriers, none of them O₂'s, differed in VASP by 0.05 eV (root mean square; 4% of their mean), and the oxide ion's by 9%. Against the RPA at the same structures, 131 barriers of F, Cl, N₂ and the oxide ion differed by 8% in r²SCAN, 4% in HSE06, 5% in DD-PBE0 and 14% in HISS (root mean squares, over their mean of 1.3 eV). These defects' prefactors weren't tested, and nor was the harmonic approximation.", "lab_check": "We know of no measured barrier or rate that is surely this defect's, so these values are unchecked.", "cell": {"atoms": "In48 Ga12 Zn12 O102", "side_Å": 13.24, "film's_density_g/cm³": 6.37}, "site": "cell 7, site 169 (In4), an O that was chosen at random, apart from its cell's others", "charges": [{"charge": "+1", "start": {"it_is": "a fluoride ion", "its_anions": [{"atom": "F", "its_metals_(and_how_many_O_each_has)": "In at 2.21 Å (5 O), In at 2.25 Å (5 O), In at 2.54 Å (4 O), In at 2.57 Å (4 O)", "Bader_charge_e": -0.81}]}, "search": "18 relaxations at neighbouring places, 10 NEBs and 9 saddles, some of which may be the same", "hops": [{"hop": "F moves to another place", "its_move_Å": 3.09, "its_metals": {"kept": "In", "lost": "In3", "gained": "In2"}, "from_its_site_at_the_start_and_the_end_Å": [0.1, 3.0], "an_O_ends_within_1_Å_of_where_it_was": false, "saddles_on_the_way": 1, "film's_change": {"furthest_move": "F by 3.09 Å", "move_over_0.5_Å": "1 F and 4 O", "bonds_broken": "2 In–O", "bonds_made": "3 In–O"}, "saddle": {"its_unstable_mode_moves_most": "F", "its_anions": [{"atom": "F", "its_metals_(and_how_many_O_each_has)": "In at 2.17 Å (4 O), In at 2.29 Å (5 O), In at 2.46 Å (5 O)", "Bader_charge_e": -0.81}], "atoms_within_3.5_Å_of_the_moving_F_xyz": "F 0.00 0.00 0.00; In 1.61 -0.48 -1.38; In -0.28 2.27 -0.01; In -2.29 -0.49 0.76; O -1.35 1.28 1.64; O 0.70 1.46 -1.91; O -0.66 -1.54 1.94; O 1.96 -1.98 0.16; In 0.27 0.56 2.83; Ga 0.49 -2.72 1.02; O 0.28 -1.68 -2.49; O -1.92 2.63 -1.25; O -2.63 -2.29 -0.25", "imaginary_wavenumber_cm⁻¹": 117}, "end": {"it_is": "a fluoride ion", "its_anions": [{"atom": "F", "its_metals_(and_how_many_O_each_has)": "In at 2.14 Å (5 O), In at 2.39 Å (4 O), In at 2.39 Å (6 O)", "Bader_charge_e": -0.82}]}, "end_over_the_start_eV": {"r²SCAN": 1.89, "HSE06": 1.96, "DD-PBE0": 1.97, "HISS": 2.1}, "barrier_eV": {"r²SCAN": 2.13, "HSE06": 2.24, "DD-PBE0": 2.25, "HISS": 2.46, "HSE06, relaxed": 2.25}, "barrier's_range_across_methods": {"eV": 0.33, "percent_of_their_mean": 15}, "zero-point_change_eV": -0.03, "rates": {"100 °C": {"prefactor_THz": 81.0, "log10_of_the_rate_per_second": {"r²SCAN": -14.9, "HSE06": -16.3, "DD-PBE0": -16.5, "HISS": -19.3, "HSE06, relaxed": -16.4}, "range_in_decades": 4.4}, "250 °C": {"prefactor_THz": 74.0, "log10_of_the_rate_per_second": {"r²SCAN": -6.7, "HSE06": -7.7, "DD-PBE0": -7.8, "HISS": -9.8, "HSE06, relaxed": -7.8}, "range_in_decades": 3.2}, "400 °C": {"prefactor_THz": 71.0, "log10_of_the_rate_per_second": {"r²SCAN": -2.1, "HSE06": -2.9, "DD-PBE0": -3.0, "HISS": -4.6, "HSE06, relaxed": -3.0}, "range_in_decades": 2.5}}, "notes": ["At the end, relaxing in HSE06 led to another structure, with a move of 0.7 Å, so that has no value."]}], "barriers_of_the_other_hops_that_were_found,_in_r²SCAN_at_the_lower_cutoff_eV": [2.57, 2.85, 3.03, 3.25], "notes": ["r²SCAN's search also met a minimum 0.30 eV under the start, with the defect 3.0 Å away and 2 of the atoms moved by over 0.5 Å."]}], "note_on_the_runs": "A run of rough relaxations has up to four, with the time of all and the steps of the longest.", "run_times": ["rough r²SCAN relaxations of a search, in our DFT code, 5 runs (174 atoms): 462 to 957 s each on 4 vCPUs (AMD EPYC, Intel Xeon).", "rough r²SCAN bands, with their saddles and descents, in our DFT code, 10 runs (174 atoms): 610 to 8,065 s each on 4 vCPUs (AMD EPYC, Intel Xeon).", "r²SCAN saddle search and single point, in our DFT code (174 atoms): 483 s on 8 vCPUs (Intel Xeon).", "single points in HSE06, DD-PBE0, HISS, with the search for lower states, in our DFT code, 2 runs (174 atoms): 1,049 to 1,373 s each on 16 vCPUs (AMD EPYC, Intel Xeon).", "HSE06 saddle search and single point, in our DFT code (174 atoms): 767 s on 16 vCPUs (AMD EPYC).", "r²SCAN relaxation and single point, in our DFT code (174 atoms): 497 s on 8 vCPUs (Intel Xeon).", "HSE06 relaxation and single point, in our DFT code (174 atoms): 440 s on 16 vCPUs (AMD EPYC).", "the whole cell's rough r²SCAN force constants, by finite differences, in our DFT code, 2 runs (174 atoms): 232 to 248 s each on one H100."]}